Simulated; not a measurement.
{"formula": "Na2SiS3", "space_group": "P2_1/c", "property": "band gap", "method": {"name": "HSE06, without phonons or spin–orbit coupling, but for the values that name the coupling", "program": "our DFT code", "known_error": "In our tests on crystals other than halides to which it gave 4 to 6 eV, HSE06 missed 14 measured band gaps by 0.4 eV on average, nearly always too narrow, and 28 edges of absorption by as much, either way."}, "caution": "The crystal's structure or ground state is in some doubt; see the notes after the results.", "structure": {"cell": {"a": 6.804, "b": 15.162, "c": 5.762, "beta": 113.89}, "sites": [["Na", "4e", 0.0555, 0.1666, 0.019], ["Na", "4e", 0.2849, 0.5331, 0.1596], ["Si", "4e", 0.4536, 0.1726, 0.6552], ["S", "4e", 0.1283, 0.1442, 0.554], ["S", "4e", 0.3309, 0.5712, 0.668], ["S", "4e", 0.4719, 0.6974, 0.1741]], "relaxed_in": "r²SCAN", "starting_structure": "a guess, made by putting other elements into another crystal's structure, and relaxing or resizing it with learned potentials"}, "values": {"band_gap_eV": 4.59, "gap_type": "direct", "valence_top_at": "Γ", "conduction_bottom_at": "Γ", "least_direct_gap_eV": 4.59, "band_gap_with_spin_orbit_eV": 4.59}, "ground_state": {"method": "r²SCAN", "program": "our DFT code", "energy_above_hull_meV_per_atom": 0, "band_gap_eV": 4.01, "magnetic_order": "none"}, "notes_on_the_results": {"notes": ["Spin–orbit coupling doesn't change the gap in r²SCAN on this structure, and so is taken not to change HSE06's.", "The remaining notes are on the crystal's structure and ground state.", "Only estimates put some other structures of this formula higher, so one may still be lower. They rest partly on a stored DFT result in ABINIT's r²SCAN, shifted by a fit to the scale of our DFT code's r²SCAN, and partly on a structure that a learned potential relaxed, and DFT didn't."]}, "run_times": {"this_property": ["Our DFT code, HSE06 single point with band energies (24 atoms, 10 k-points, bands at 9 k-points): 21 s on 16 vCPUs (AMD EPYC).", "Our DFT code, r²SCAN+SOC single point with band energies (24 atoms, 20 k-points, with a search for the band edges over many further k-points): 22 s on 16 vCPUs (AMD EPYC).", "Together these used 11 vCPU-minutes.", "Of these, the runs added for a study of the band edges with spin–orbit coupling (methods run: r²SCAN+SOC) used 5.9 vCPU-minutes.", "A calculation may also rest on runs that weren't added for it."]}}